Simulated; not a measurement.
{"series": "added HF, on fluorinated anatase TiO₂(001), with 4.7 terminal F per nm²", "what_changes": "the coverage", "about": "These values are gathered from the members' own records, and the series may have further members that aren't given here. A pair of members is compared in the methods that have both. The methods disagree on it if two put it in opposite orders, each by more than any stated margin, and it's otherwise too close to tell if one is within that margin. Signs are counted likewise. A percentage is null where the mean size is within the margin. Agreement between methods doesn't show that they're right.", "quantities": [{"quantity": "the mean energy of HF(g) → HF(surface, split or whole), in eV", "methods_and_checks": ["r²SCAN+rVV10, on the lowest structures that a search on learned potentials and DFT's relaxations found. A mean or a change counts from the starting surface. RPBE, rev-vdW-DF2 and HSE06 are single points on the r²SCAN+rVV10 structures and lattice, and of those only rev-vdW-DF2 has dispersion. The cell keeps the untreated lattice, so a modified layer can be strained. Energies have no zero-point, thermal or spin–orbit terms, and none is a barrier. These values haven't been checked against measurements."], "members": [{"member": "0.8 per nm², or 1/9 for each (1×1) cell of the unreconstructed face", "note": "Back bonds broken in the cell: 1. Added atoms that lie beneath a neighbour, other than H on N, O or a halogen: 0. Still whole: 0 of the 1 HF.", "r²SCAN+rVV10": -1.16, "RPBE": -0.3, "rev-vdW-DF2": -0.89, "HSE06": -0.69}, {"member": "1.6 per nm², or 2/9 for each (1×1) cell of the unreconstructed face", "note": "Back bonds broken in the cell: 1. Added atoms that lie beneath a neighbour, other than H on N, O or a halogen: 0. Still whole: 0 of the 2 HF. Formed, and still on the surface: 1 H₂O (1 bonded to an atom of the surface).", "r²SCAN+rVV10": -1.35, "RPBE": -0.61, "rev-vdW-DF2": -1.11, "HSE06": -1.01}, {"member": "3.1 per nm², or 4/9 for each (1×1) cell of the unreconstructed face", "note": "Back bonds broken in the cell: 3. Added atoms that lie beneath a neighbour, other than H on N, O or a halogen: 0. Still whole: 0 of the 4 HF. New bonds among the surface's own atoms: 1 Ti–O. Formed, and still on the surface: 2 H₂O (2 bonded to an atom of the surface).", "r²SCAN+rVV10": -1.35, "RPBE": -0.59, "rev-vdW-DF2": -1.11, "HSE06": -1.0}, {"member": "4.7 per nm², or 2/3 for each (1×1) cell of the unreconstructed face", "note": "Back bonds broken in the cell: 4. Added atoms that lie beneath a neighbour, other than H on N, O or a halogen: 0. Still whole: 0 of the 6 HF. Formed, and still on the surface: 2 H₃O⁺.", "r²SCAN+rVV10": -1.3, "RPBE": -0.6, "rev-vdW-DF2": -1.09, "HSE06": -1.0}, {"member": "6.2 per nm², or 8/9 for each (1×1) cell of the unreconstructed face", "note": "Back bonds broken in the cell: 5. Added atoms that lie beneath a neighbour, other than H on N, O or a halogen: 0. Still whole: 0 of the 8 HF. Formed, and still on the surface: 2 H₂O (1 bonded to an atom of the surface) and 1 H₃O⁺.", "r²SCAN+rVV10": -1.26, "RPBE": -0.57, "rev-vdW-DF2": -1.05, "HSE06": -0.95}], "agreement": {"margin": 0.03, "all methods": {"on_each_member's_sign": {"agree": 5, "disagree": 0}, "on_each_pair's_order": {"agree": 5, "disagree": 0, "too_close_to_tell": 5}}, "RPBE against r²SCAN+rVV10": {"on_each_member's_sign": {"agree": 5, "disagree": 0}, "on_each_pair's_order": {"agree": 5, "disagree": 0, "too_close_to_tell": 5}, "mean_difference": 0.75, "mean_absolute_difference_as_percent_of_the_mean_size": 58.4, "mean_absolute_difference_in_changes_between_members_as_percent_of_their_mean_size": 85.1}, "rev-vdW-DF2 against r²SCAN+rVV10": {"on_each_member's_sign": {"agree": 5, "disagree": 0}, "on_each_pair's_order": {"agree": 7, "disagree": 0, "too_close_to_tell": 3}, "mean_difference": 0.234, "mean_absolute_difference_as_percent_of_the_mean_size": 18.2, "mean_absolute_difference_in_changes_between_members_as_percent_of_their_mean_size": 31.9}, "HSE06 against r²SCAN+rVV10": {"on_each_member's_sign": {"agree": 5, "disagree": 0}, "on_each_pair's_order": {"agree": 7, "disagree": 0, "too_close_to_tell": 3}, "mean_difference": 0.354, "mean_absolute_difference_as_percent_of_the_mean_size": 27.6, "mean_absolute_difference_in_changes_between_members_as_percent_of_their_mean_size": 80.9}}}, {"quantity": "the rise of the vacuum level over the slab's inside, in eV", "methods_and_checks": ["r²SCAN+rVV10, on the lowest structures that a search on learned potentials and DFT's relaxations found. A mean or a change counts from the starting surface. RPBE, rev-vdW-DF2 and HSE06 are single points on the r²SCAN+rVV10 structures and lattice, and of those only rev-vdW-DF2 has dispersion. The cell keeps the untreated lattice, so a modified layer can be strained. Energies have no zero-point, thermal or spin–orbit terms, and none is a barrier. These values haven't been checked against measurements. A rebuilt layer's shift of levels depends on the structure that its search ended in, which all the methods share. In 76 such layers a second search moved it by a mean 22% (0.24 eV) in r²SCAN+rVV10, and by up to 2 eV, with a change of sign. It moved 78 plain overlayers' shifts by a mean 4%, and seven of those by 0.05 to 0.5 eV."], "members": [{"member": "0.8 per nm², or 1/9 for each (1×1) cell of the unreconstructed face", "r²SCAN+rVV10": -0.19, "RPBE": -0.16, "rev-vdW-DF2": -0.17, "HSE06": -0.2}, {"member": "1.6 per nm², or 2/9 for each (1×1) cell of the unreconstructed face", "r²SCAN+rVV10": -0.54, "RPBE": -0.5, "rev-vdW-DF2": -0.52, "HSE06": -0.55}, {"member": "3.1 per nm², or 4/9 for each (1×1) cell of the unreconstructed face", "r²SCAN+rVV10": -0.62, "RPBE": -0.57, "rev-vdW-DF2": -0.59, "HSE06": -0.65}, {"member": "4.7 per nm², or 2/3 for each (1×1) cell of the unreconstructed face", "r²SCAN+rVV10": -0.67, "RPBE": -0.63, "rev-vdW-DF2": -0.63, "HSE06": -0.7}, {"member": "6.2 per nm², or 8/9 for each (1×1) cell of the unreconstructed face", "r²SCAN+rVV10": -0.45, "RPBE": -0.4, "rev-vdW-DF2": -0.42, "HSE06": -0.45}], "agreement": {"margin": 0.03, "all methods": {"on_each_member's_sign": {"agree": 5, "disagree": 0}, "on_each_pair's_order": {"agree": 10, "disagree": 0}}, "RPBE against r²SCAN+rVV10": {"on_each_member's_sign": {"agree": 5, "disagree": 0}, "on_each_pair's_order": {"agree": 10, "disagree": 0}, "mean_difference": 0.042, "mean_absolute_difference_as_percent_of_the_mean_size": 8.5, "mean_absolute_difference_in_changes_between_members_as_percent_of_their_mean_size": 4.4}, "rev-vdW-DF2 against r²SCAN+rVV10": {"on_each_member's_sign": {"agree": 5, "disagree": 0}, "on_each_pair's_order": {"agree": 10, "disagree": 0}, "mean_difference": 0.028, "mean_absolute_difference_as_percent_of_the_mean_size": 5.7, "mean_absolute_difference_in_changes_between_members_as_percent_of_their_mean_size": 4.4}, "HSE06 against r²SCAN+rVV10": {"on_each_member's_sign": {"agree": 5, "disagree": 0}, "on_each_pair's_order": {"agree": 10, "disagree": 0}, "mean_difference": -0.016, "mean_absolute_difference_as_percent_of_the_mean_size": 3.2, "mean_absolute_difference_in_changes_between_members_as_percent_of_their_mean_size": 7.1}}}, {"quantity": "the energy to take off TiF₄(g), in eV", "methods_and_checks": ["r²SCAN+rVV10. Each value is one local removal from the lowest structure that a search found, with ligands from within 5 Å. What stays behind was only relaxed, so a value is an upper bound, and can jump by several eV between members with the atom that was within reach and how well its hole heals. All the methods share those structures, so their agreement doesn't make such a jump a trend in etching. None has been checked against a measurement. RPBE, rev-vdW-DF2 and HSE06 are single points on the r²SCAN+rVV10 structures and lattice, and of those only rev-vdW-DF2 has dispersion. The cell keeps the untreated lattice, so a modified layer can be strained. Energies have no zero-point, thermal or spin–orbit terms, and none is a barrier."], "members": [{"member": "0.8 per nm², or 1/9 for each (1×1) cell of the unreconstructed face", "note": "Bonds cut: 3 Ti–O and 3 Ti–F. It had 3 of its 4 ligands, and took 1 from other atoms.", "r²SCAN+rVV10": 4.61, "RPBE": 2.21, "rev-vdW-DF2": 3.82, "HSE06": 3.67}, {"member": "1.6 per nm², or 2/9 for each (1×1) cell of the unreconstructed face", "note": "Bonds cut: 4 Ti–O and 4 Ti–F. It had 2 of its 4 ligands, and took 2 from other atoms.", "r²SCAN+rVV10": 3.45, "RPBE": 1.13, "rev-vdW-DF2": 2.66, "HSE06": 2.57}, {"member": "3.1 per nm², or 4/9 for each (1×1) cell of the unreconstructed face", "note": "Bonds cut: 4 Ti–F and 4 Ti–O. It had 2 of its 4 ligands, and took 2 from other atoms.", "r²SCAN+rVV10": 3.47, "RPBE": 1.0, "rev-vdW-DF2": 2.66, "HSE06": 2.49}, {"member": "4.7 per nm², or 2/3 for each (1×1) cell of the unreconstructed face", "note": "Bonds cut: 3 Ti–F and 3 Ti–O. It had 3 of its 4 ligands, and took 1 from other atoms.", "r²SCAN+rVV10": 2.65, "RPBE": 0.33, "rev-vdW-DF2": 1.97, "HSE06": 1.71}, {"member": "6.2 per nm², or 8/9 for each (1×1) cell of the unreconstructed face", "note": "Bonds cut: 3 Ti–O and 3 Ti–F. It had 3 of its 4 ligands, and took 1 from other atoms.", "r²SCAN+rVV10": 2.98, "RPBE": 0.06, "rev-vdW-DF2": 2.11, "HSE06": 1.76}], "agreement": {"margin": 0.03, "all methods": {"on_each_member's_sign": {"agree": 5, "disagree": 0}, "on_each_pair's_order": {"agree": 8, "disagree": 1, "too_close_to_tell": 1}}, "RPBE against r²SCAN+rVV10": {"on_each_member's_sign": {"agree": 5, "disagree": 0}, "on_each_pair's_order": {"agree": 8, "disagree": 1, "too_close_to_tell": 1}, "mean_difference": -2.49, "mean_absolute_difference_as_percent_of_the_mean_size": 72.4, "mean_absolute_difference_in_changes_between_members_as_percent_of_their_mean_size": 30.6}, "rev-vdW-DF2 against r²SCAN+rVV10": {"on_each_member's_sign": {"agree": 5, "disagree": 0}, "on_each_pair's_order": {"agree": 9, "disagree": 0, "too_close_to_tell": 1}, "mean_difference": -0.788, "mean_absolute_difference_as_percent_of_the_mean_size": 23.0, "mean_absolute_difference_in_changes_between_members_as_percent_of_their_mean_size": 9.1}, "HSE06 against r²SCAN+rVV10": {"on_each_member's_sign": {"agree": 5, "disagree": 0}, "on_each_pair's_order": {"agree": 9, "disagree": 0, "too_close_to_tell": 1}, "mean_difference": -0.992, "mean_absolute_difference_as_percent_of_the_mean_size": 28.9, "mean_absolute_difference_in_changes_between_members_as_percent_of_their_mean_size": 16.3}}}, {"quantity": "the energy to take off H₂O(g), in eV", "methods_and_checks": ["r²SCAN+rVV10. Each value is one local removal from the lowest structure that a search found, with ligands from within 5 Å. What stays behind was only relaxed, so a value is an upper bound, and can jump by several eV between members with the atom that was within reach and how well its hole heals. All the methods share those structures, so their agreement doesn't make such a jump a trend in etching. None has been checked against a measurement. RPBE, rev-vdW-DF2 and HSE06 are single points on the r²SCAN+rVV10 structures and lattice, and of those only rev-vdW-DF2 has dispersion. The cell keeps the untreated lattice, so a modified layer can be strained. Energies have no zero-point, thermal or spin–orbit terms, and none is a barrier."], "members": [{"member": "1.6 per nm², or 2/9 for each (1×1) cell of the unreconstructed face", "note": "Bonds cut: 1 Ti–O. It had 2 of its 2 ligands already. With the rest in its lowest known form it would be 1.13 eV in r²SCAN+rVV10.", "r²SCAN+rVV10": 1.37, "RPBE": 0.59, "rev-vdW-DF2": 1.15, "HSE06": 1.09}, {"member": "3.1 per nm², or 4/9 for each (1×1) cell of the unreconstructed face", "note": "Bonds cut: 1 Ti–O. It had 2 of its 2 ligands already.", "r²SCAN+rVV10": 1.23, "RPBE": 0.5, "rev-vdW-DF2": 1.03, "HSE06": 0.97}, {"member": "4.7 per nm², or 2/3 for each (1×1) cell of the unreconstructed face", "note": "Bonds cut: 1 O–H. It had 2 of its 2 ligands already.", "r²SCAN+rVV10": 1.27, "RPBE": 0.63, "rev-vdW-DF2": 1.16, "HSE06": 1.08}, {"member": "6.2 per nm², or 8/9 for each (1×1) cell of the unreconstructed face", "note": "Bonds cut: none. It had 2 of its 2 ligands already.", "r²SCAN+rVV10": 0.97, "RPBE": 0.56, "rev-vdW-DF2": 0.89, "HSE06": 0.79}], "agreement": {"margin": 0.03, "all methods": {"on_each_member's_sign": {"agree": 4, "disagree": 0}, "on_each_pair's_order": {"agree": 3, "disagree": 2, "too_close_to_tell": 1}}, "RPBE against r²SCAN+rVV10": {"on_each_member's_sign": {"agree": 4, "disagree": 0}, "on_each_pair's_order": {"agree": 3, "disagree": 2, "too_close_to_tell": 1}, "mean_difference": -0.64, "mean_absolute_difference_as_percent_of_the_mean_size": 52.9, "mean_absolute_difference_in_changes_between_members_as_percent_of_their_mean_size": 96.8}, "rev-vdW-DF2 against r²SCAN+rVV10": {"on_each_member's_sign": {"agree": 4, "disagree": 0}, "on_each_pair's_order": {"agree": 5, "disagree": 0, "too_close_to_tell": 1}, "mean_difference": -0.153, "mean_absolute_difference_as_percent_of_the_mean_size": 12.6, "mean_absolute_difference_in_changes_between_members_as_percent_of_their_mean_size": 41.1}, "HSE06 against r²SCAN+rVV10": {"on_each_member's_sign": {"agree": 4, "disagree": 0}, "on_each_pair's_order": {"agree": 5, "disagree": 0, "too_close_to_tell": 1}, "mean_difference": -0.227, "mean_absolute_difference_as_percent_of_the_mean_size": 18.8, "mean_absolute_difference_in_changes_between_members_as_percent_of_their_mean_size": 29.8}}}]}